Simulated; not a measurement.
{"property": "how strain changes a point defect's energies", "host": "zinc-blende GaP", "formula": "GaP", "defect": "Mg on a site of Ga paired with a vacancy of P", "symbol": "Mg_Ga–v_P", "method": "Plane-wave PAW DFT in our DFT code, in a supercell of 256 sites with one k-point away from Γ, Gaussian smearing of 0.01 eV and no symmetry, at 0 K and without vibrations, dispersion or spin–orbit coupling. Each charge starts from its own lowest site, structure and spin, which a search of many sites, rebonded shapes and random moves had found in r²SCAN and HSE06, without strain and with an older build. Other low shapes or spins were tried again here, and any that came lower was taken. HSE06 relaxed the atoms to 0.005 eV/Å without strain, and to 0.01 at each strain of the series. DD-r²SCAN and r²SCAN each moved the atoms again, without strain. Each method has its own lattice and elastic constants, and its cutoff's middle is 390 eV in HSE06, 450 eV in DD-r²SCAN and 450 eV in r²SCAN. DD-r²SCAN is a dielectric-dependent global hybrid on r²SCAN, whose 10.7% of exact exchange is the inverse of r²SCAN's optical permittivity. G₀W₀ gives only the slope of the host's gap, on r²SCAN's orbitals and lattice and among 6×6×6 k-points. Each relaxed cell was searched for lower electronic states, with an open shell's net spin held. A strained one starts from the unstrained structure and magnetic order, so another form may come lower under strain. Dipoles come from the stress less the perfect supercell's, averaged over the defect's own symmetry. Charged formation energies have Kumagai and Oba's correction, with r²SCAN's static permittivity and its slope in the strain. Their dipoles take the band edge's own slope, in place of the program's estimated offset.", "known_error": "Against measurements, and as a share of their mean size, HSE06 missed the volumes of 12 dopants in Si, Ge, GaAs and diamond by 20% on average, the pressure shifts of 16 levels in Si, Ge, GaAs and InP by 19%, and the traceless dipoles of 6 defects in Si and diamond by 26%, with every clear sign right. Most of those levels' shifts are largely the band's own. No other host was checked, and so no oxide or nitride.", "definitions": "Strain and stress are positive in tension. The conventional cell's a lies along x and its b in the plane of x and y, and tensors are listed as xx, yy, zz, yz, xz and xy. The elastic dipole is minus the formation energy's slope in the strain, with the atoms' chemical potentials fixed. The relaxation volume is that energy's slope in the pressure, where 1 Å³ is 6.24 meV/GPa. It's the crystal's change of volume at a fixed number of sites. An atom's listed neighbours are only its nearest, and may leave out bonds that are over about a tenth longer. So these volumes and the series leave out the new site that a vacancy's atom may take elsewhere, which its formation volume and enthalpy would include. A charged defect's values depend on where its electrons go, and have the Fermi level tied to the valence band's top unless they name the conduction band. Where a strain splits either edge, dipoles and slopes take its mean, while the series takes the highest valence state and the lowest conduction one. Under biaxial strain the crystal is a film on the named plane with a free face, and under uniaxial stress a bar along the named direction with free sides, both by linear elasticity. Slopes are for the printed orientation under each equivalent plane or direction. The series takes at each sign the one that lowers the energy most, as if the defect could turn. Each charge is oriented and turned by itself, so the difference of two charges' printed slopes needn't be a level's.", "notes": ["By the search it can also take the charge -3 and +2, at which it wasn't strained."], "host_crystal": {"space_group": "F-43m", "a_b_c_Å": {"HSE06": [5.465, 5.465, 5.465], "DD-r²SCAN": [5.444, 5.444, 5.444], "r²SCAN": [5.452, 5.452, 5.452]}, "volume_per_atom_Å3": {"HSE06": 20.4, "DD-r²SCAN": 20.17, "r²SCAN": 20.26}, "bulk_modulus_GPa": {"HSE06": 88, "DD-r²SCAN": 91, "r²SCAN": 88}, "elastic_constants_in_HSE06_GPa": {"C11": 142, "C12": 61, "C44": 72}, "band_gap_eV": {"HSE06": 2.27, "DD-r²SCAN": 2.35, "r²SCAN": 1.85}, "gap_under_pressure_meV_per_GPa": {"HSE06": -20.1, "DD-r²SCAN": -17.8, "r²SCAN": -19.1, "G₀W₀": -13.3}, "dipole_to_add_per_unit_charge_for_the_conduction_band_in_HSE06_eV": [-1.8, -1.8, -1.8, 0.0, 0.0, 0.0]}, "states": [{"charge": 0, "net_spin_μB": 0, "structure_in_HSE06": {"point_group_within_0.04_Å": "m", "in_words": "One Mg has 3 P at 2.49 to 2.51 Å, and lies 0.37 Å from a site of Ga, which in the perfect crystal has 4 neighbours at a mean 2.37 Å. A site of P, which in the perfect crystal has 4 neighbours at a mean 2.37 Å, is empty, with 1 Mg at 2.00 Å, 2 Ga at 2.17 to 2.18 Å and 1 Ga at 2.60 Å from its middle.", "nearest_atoms_Å": ["Mg 0.59 0.59 0.56", "Ga 0.65 -1.80 -1.87", "Ga -1.80 0.65 -1.88", "P 2.15 2.15 -0.60", "P 2.12 -0.61 2.15", "P -0.61 2.12 2.15", "Ga -2.09 -2.09 0.94"]}, "Bader_charges_and_volumes_in_HSE06": "Mg +1.54 e and 8.5 Å³; the perfect host's Ga +0.97 e and 14.6 Å³; the perfect host's P -0.97 e and 26.2 Å³", "elastic_dipole_eV": {"HSE06": [-3.9, -3.9, -2.7, -1.5, -1.5, 1.6], "DD-r²SCAN": [-4.0, -4.0, -3.0, -1.3, -1.3, 1.2], "r²SCAN": [-3.9, -3.9, -3.9, -0.5, -0.5, -0.5]}, "relaxation_volume_Å3": {"HSE06": -6.4, "DD-r²SCAN": -6.4, "r²SCAN": -7.1}, "slopes_of_the_formation_energy": {"meV_per_%_of_biaxial_strain": {"(0 0 1)": {"HSE06": 55, "DD-r²SCAN": 53, "r²SCAN": 45}, "(0 1 0), (1 0 0)": {"HSE06": 33, "DD-r²SCAN": 36, "r²SCAN": 45}}, "meV_per_%_of_strain_under_uniaxial_stress": {"[1 1 0]": {"HSE06": 11, "DD-r²SCAN": 13, "r²SCAN": 27}, "[1 -1 0]": {"HSE06": 43, "DD-r²SCAN": 39, "r²SCAN": 17}, "[1 0 -1], [0 1 -1]": {"HSE06": 1, "DD-r²SCAN": 4, "r²SCAN": 17}, "[0 1 1], [1 0 1]": {"HSE06": 31, "DD-r²SCAN": 31, "r²SCAN": 27}}}}, {"charge": -1, "net_spin_μB": 1, "structure_in_HSE06": {"point_group_within_0.04_Å": "m", "in_words": "One Mg has 3 P at 2.52 to 2.55 Å, and lies 0.48 Å from a site of Ga, which in the perfect crystal has 4 neighbours at a mean 2.37 Å. A site of P, which in the perfect crystal has 4 neighbours at a mean 2.37 Å, is empty, with 1 Mg at 1.89 Å and 3 Ga at 2.10 to 2.24 Å from its middle. The host's other largest moves are Ga by 0.34 Å and Ga by 0.33 Å. The largest moments, in μB, are 0.33 on Ga.", "nearest_atoms_Å": ["Mg -0.57 0.54 -0.54", "Ga 1.93 0.62 1.64", "Ga 1.93 -1.64 -0.62", "Ga -0.81 -1.79 1.79", "P -2.15 -0.57 -2.16", "P -2.15 2.16 0.57", "P 0.59 2.15 -2.15"]}, "Bader_charges_and_volumes_in_HSE06": "Mg +1.56 e and 7.8 Å³", "elastic_dipole_eV": {"HSE06": [-2.7, -8.5, -8.5, -2.2, -2.8, 2.8], "DD-r²SCAN": [-2.7, -8.6, -8.6, -2.2, -3.0, 3.0], "r²SCAN": [-3.0, -8.4, -8.4, -1.8, -2.9, 2.9]}, "relaxation_volume_Å3": {"HSE06": -12.1, "DD-r²SCAN": -11.7, "r²SCAN": -12.1}, "relaxation_volume_with_the_Fermi_level_at_the_conduction_band_Å3": {"HSE06": -8.8, "DD-r²SCAN": -8.8, "r²SCAN": -9.0}, "slopes_of_the_formation_energy": {"meV_per_%_of_biaxial_strain": {"(0 0 1), (0 1 0)": {"HSE06": 40, "DD-r²SCAN": 40, "r²SCAN": 43}, "(1 0 0)": {"HSE06": 147, "DD-r²SCAN": 148, "r²SCAN": 142}}, "meV_per_%_of_strain_under_uniaxial_stress": {"[1 1 0], [1 0 -1]": {"HSE06": -10, "DD-r²SCAN": -11, "r²SCAN": -8}, "[1 -1 0], [1 0 1]": {"HSE06": 48, "DD-r²SCAN": 50, "r²SCAN": 50}, "[0 1 1]": {"HSE06": 94, "DD-r²SCAN": 94, "r²SCAN": 88}, "[0 1 -1]": {"HSE06": 50, "DD-r²SCAN": 50, "r²SCAN": 52}}}}, {"charge": -2, "net_spin_μB": 0, "structure_in_HSE06": {"point_group_within_0.04_Å": "m", "in_words": "One Mg has 3 P at 2.52 to 2.63 Å and 1 Ga at 2.87 Å, and lies 0.56 Å from a site of Ga, which in the perfect crystal has 4 neighbours at a mean 2.37 Å. A site of P, which in the perfect crystal has 4 neighbours at a mean 2.37 Å, is empty, with 1 Mg at 1.85 Å and 3 Ga at 2.01 to 2.03 Å from its middle. The host's other largest moves are Ga by 0.53 Å, Ga by 0.53 Å and Ga by 0.45 Å.", "nearest_atoms_Å": ["Mg -0.61 0.49 -0.49", "Ga -0.75 -1.54 1.54", "Ga 2.07 0.53 1.46", "Ga 2.07 -1.46 -0.53", "P -2.15 -0.53 -2.21", "P -2.15 2.21 0.53", "P 0.61 2.13 -2.13"]}, "Bader_charges_and_volumes_in_HSE06": "Mg +1.57 e and 7.4 Å³", "elastic_dipole_eV": {"HSE06": [-0.2, -12.0, -12.0, -2.7, -3.3, 3.3], "DD-r²SCAN": [-0.1, -12.1, -12.1, -2.8, -3.5, 3.5], "r²SCAN": [-0.5, -11.9, -11.9, -2.6, -3.5, 3.5]}, "relaxation_volume_Å3": {"HSE06": -14.7, "DD-r²SCAN": -14.3, "r²SCAN": -14.7}, "relaxation_volume_with_the_Fermi_level_at_the_conduction_band_Å3": {"HSE06": -8.3, "DD-r²SCAN": -8.6, "r²SCAN": -8.6}, "slopes_of_the_formation_energy": {"meV_per_%_of_biaxial_strain": {"(0 0 1), (0 1 0)": {"HSE06": 19, "DD-r²SCAN": 19, "r²SCAN": 22}, "(1 0 0)": {"HSE06": 238, "DD-r²SCAN": 241, "r²SCAN": 234}}, "meV_per_%_of_strain_under_uniaxial_stress": {"[1 1 0], [1 0 -1]": {"HSE06": -24, "DD-r²SCAN": -26, "r²SCAN": -24}, "[1 -1 0], [1 0 1]": {"HSE06": 43, "DD-r²SCAN": 45, "r²SCAN": 46}, "[0 1 1]": {"HSE06": 143, "DD-r²SCAN": 146, "r²SCAN": 141}, "[0 1 -1]": {"HSE06": 89, "DD-r²SCAN": 90, "r²SCAN": 88}}}}], "levels": [{"transition": "(0/-1)", "above_the_valence_band_eV": {"HSE06": 1.47, "DD-r²SCAN": 1.4, "r²SCAN": 1.12}, "growth_of_its_distance_from_the_valence_band_meV_per_GPa": {"HSE06": -35, "DD-r²SCAN": -33, "r²SCAN": -31}, "growth_of_its_distance_from_the_conduction_band_meV_per_GPa": {"HSE06": 15, "DD-r²SCAN": 15, "r²SCAN": 12}}, {"transition": "(-1/-2)", "above_the_valence_band_eV": {"HSE06": 1.62, "DD-r²SCAN": 1.66, "r²SCAN": 1.35}, "growth_of_its_distance_from_the_valence_band_meV_per_GPa": {"HSE06": -17, "DD-r²SCAN": -16, "r²SCAN": -17}, "growth_of_its_distance_from_the_conduction_band_meV_per_GPa": {"HSE06": -4, "DD-r²SCAN": -1, "r²SCAN": -2}}], "agreement_of_the_methods": "Each of the defect's volumes and slopes has 3 methods. Of the 26 that aren't close to zero, they agree on every sign, and their range is a median 8% of the largest size. They agree on the order of the charges' volumes. With r²SCAN in VASP at 600 eV, on the same lattice, elastic constants and k-points, the relaxation volume of the charge 0 is -7.7 Å³ against -7.1, which differs by 3% of the host's volume per atom. Its dipole's components change by up to 0.3 eV and its principal values by 0.5, of at most 4.9.", "series_in_HSE06": {"hydrostatic_pressure": {"volume_change_%": [-1.5, 0.0, 1.5], "pressure_GPa": [1.36, 0.0, -1.27], "band_gap_eV": [2.246, 2.271, 2.295], "charge_0": {"change_in_formation_energy_meV": [-63, 0, 43], "mean_distance_from_Mg_to_its_3_nearest_P_Å": [2.499, 2.507, 2.514], "mean_distance_from_an_empty_site_of_P_to_its_neighbours_Å": [2.198, 2.24, 2.28]}, "charge_-1": {"change_in_formation_energy_meV": [-109, 0, 87], "mean_distance_from_Mg_to_its_3_nearest_P_Å": [2.524, 2.533, 2.54], "mean_distance_from_an_empty_site_of_P_to_its_neighbours_Å": [2.048, 2.082, 2.118]}, "charge_-2": {"change_in_formation_energy_meV": [-130, 0, 108], "mean_distance_from_Mg_to_its_3_nearest_P_Å": [2.545, 2.557, 2.566], "mean_distance_from_an_empty_site_of_P_to_its_neighbours_Å": [1.956, 1.979, 2.004]}, "(0/-1)_above_the_valence_band_eV": [1.424, 1.47, 1.514], "(-1/-2)_above_the_valence_band_eV": [1.594, 1.615, 1.636]}, "biaxial_strain_on_(0 0 1)_unless_another_is_named": {"strain_%": [-2.0, -1.0, 0.0, 1.0, 2.0], "stress_GPa": [-3.21, -1.55, 0.0, 1.46, 2.82], "volume_change_per_unit_strain": 1.14, "band_gap_eV": [2.046, 2.16, 2.271, 2.114, 1.959], "rise_of_the_valence_top_beyond_its_mean_slope_meV": [81, 38, 0, 71, 139], "what_spin–orbit_coupling_would_add_to_that_rise_meV": [0, 0, 0, -18, -24], "charge_0": {"plane": ["(0 0 1)", "(0 0 1)", null, "(0 1 0)", "(0 1 0)"], "change_in_formation_energy_meV": [-181, -72, 0, 19, 13], "mean_distance_from_Mg_to_its_3_nearest_P_Å": [2.485, 2.496, 2.507, 2.508, 2.509], "mean_distance_from_an_empty_site_of_P_to_its_neighbours_Å": [2.19, 2.214, 2.24, 2.275, 2.309]}, "charge_-1": {"plane": ["(1 0 0)", "(1 0 0)", null, "(0 0 1)", "(0 0 1)"], "change_in_formation_energy_meV": [-461, -207, 0, -45, -109], "mean_distance_from_Mg_to_its_3_nearest_P_Å": [2.516, 2.525, 2.533, 2.536, 2.54], "mean_distance_from_an_empty_site_of_P_to_its_neighbours_Å": [2.036, 2.058, 2.082, 2.11, 2.139]}, "charge_-2": {"plane": ["(1 0 0)", "(1 0 0)", null, "(0 0 1)", "(0 0 1)"], "change_in_formation_energy_meV": [-709, -332, 0, -133, -277], "mean_distance_from_Mg_to_its_3_nearest_P_Å": [2.534, 2.547, 2.557, 2.564, 2.572], "mean_distance_from_an_empty_site_of_P_to_its_neighbours_Å": [1.959, 1.967, 1.979, 2.002, 2.025]}, "(0/-1)_above_the_valence_band_eV": [1.19, 1.335, 1.47, 1.406, 1.348], "(-1/-2)_above_the_valence_band_eV": [1.367, 1.49, 1.615, 1.527, 1.447]}, "uniaxial_stress_along_[1 1 0]_unless_another_is_named": {"strain_%": [-1.0, 0.0, 1.0], "stress_GPa": [-1.5, 0.0, 1.44], "volume_change_per_unit_strain": 0.56, "band_gap_eV": [2.175, 2.271, 2.183], "rise_of_the_valence_top_beyond_its_mean_slope_meV": [60, 0, 34], "what_spin–orbit_coupling_would_add_to_that_rise_meV": [-17, 0, -6], "charge_0": {"direction": ["[1 -1 0]", null, "[1 0 -1]"], "change_in_formation_energy_meV": [-56, 0, -8], "mean_distance_from_Mg_to_its_3_nearest_P_Å": [2.496, 2.507, 2.511], "mean_distance_from_an_empty_site_of_P_to_its_neighbours_Å": [2.232, 2.24, 2.262]}, "charge_-1": {"direction": ["[0 1 1]", null, "[1 1 0]"], "change_in_formation_energy_meV": [-166, 0, -53], "mean_distance_from_Mg_to_its_3_nearest_P_Å": [2.523, 2.533, 2.538], "mean_distance_from_an_empty_site_of_P_to_its_neighbours_Å": [2.071, 2.082, 2.097]}, "charge_-2": {"direction": ["[0 1 1]", null, "[1 1 0]"], "change_in_formation_energy_meV": [-273, 0, -100], "mean_distance_from_Mg_to_its_3_nearest_P_Å": [2.552, 2.557, 2.564], "mean_distance_from_an_empty_site_of_P_to_its_neighbours_Å": [1.973, 1.979, 1.989]}, "(0/-1)_above_the_valence_band_eV": [1.36, 1.47, 1.425], "(-1/-2)_above_the_valence_band_eV": [1.508, 1.615, 1.568]}}, "run_times": ["r²SCAN relaxation and search for lower states of the perfect supercell, in our DFT code (256 atoms): 176 s on 32 vCPUs (AMD EPYC).", "r²SCAN relaxation, in our DFT code, 10 runs (255 atoms): 173 to 976 s each on 16 vCPUs (AMD EPYC, Intel Xeon).", "HSE06 relaxation and search for lower states of the perfect supercell, in our DFT code (256 atoms): 56 s on one H200.", "HSE06 relaxation and search for lower states, in our DFT code, 3 runs (255 atoms): 61 to 68 s each on one H100.", "HSE06 relaxations and searches for lower states under strain of the perfect supercell, in our DFT code, 7 runs (256 atoms): 92 to 179 s each on one H200.", "HSE06 relaxations and searches for lower states under strain of the perfect supercell, in our DFT code (256 atoms): 179 s on one H100.", "HSE06 relaxations and searches for lower states under strain, in our DFT code, 3 runs (255 atoms): 441 to 458 s each on one H100.", "DD-r²SCAN relaxation and search for lower states of the perfect supercell, in our DFT code (256 atoms): 72 s on one H100.", "DD-r²SCAN relaxation and search for lower states, in our DFT code, 3 runs (255 atoms): 80 to 101 s each on one H100.", "r²SCAN relaxation and search for lower states, in our DFT code, 3 runs (255 atoms): 338 to 1,189 s each on 32 vCPUs (AMD EPYC, Intel Xeon)."]}